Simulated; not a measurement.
{"formula": "Ac3Tc2O10", "space_group": "C2/m", "property": "effective masses", "method": {"name": "r²SCAN without spin–orbit coupling or phonons, as the bare bands' conductivity masses, averaged over each edge's carriers at 300 K", "program": "The DFT code and BoltzTraP2 26.3.1"}, "notes": ["A carrier's mass is the harmonic mean over directions.", "The distance to the next band is the least at one k-point, among the states within 0.1 eV of the edge.", "The masses are averaged over magnetic domains.", "Spin–orbit coupling on its heavy atoms can change the masses markedly.", "The moments are held in their order, which a real crystal may have lost at 300 K. Another order, even of nearly the same energy, can halve or double a heavy mass.", "The remaining notes are on the crystal's structure and ground state.", "r²SCAN can choose the wrong magnetic order, or give one to a crystal that really has none."], "caution": "Some of these results are doubtful; see the notes after them.", "values": {"electron_mass_mₑ": 3.0, "electron_masses_by_direction_mₑ": {"along b": 1.8, "along a": 2.8, "normal to the ab plane": 11}, "electron_density_of_states_mass_mₑ": 3.1, "effective_density_of_conduction_states_at_300_K_per_cm3": 1.4e+20, "distance_to_the_next_conduction_band_of_its_spin_eV": 0.09, "hole_mass_mₑ": 9.3, "hole_masses_by_direction_mₑ": {"at 5° from [101]": 5.2, "along b": 9.8, "at 12° from [10−1]": 32}, "hole_density_of_states_mass_mₑ": 10, "effective_density_of_valence_states_at_300_K_per_cm3": 8.4e+20, "distance_to_the_next_valence_band_of_its_spin_eV": 0.59}, "structure": {"cell": {"a": 8.054, "b": 8.027, "c": 7.269, "beta": 115.65}, "sites": [["Ac", "2a", 0, 0, 0], ["Ac", "4h", 0, 0.258, 0.5], ["Tc", "4i", 0.3638, 0, 0.8282], ["O", "4i", 0.1001, 0, 0.7229], ["O", "4i", 0.318, 0, 0.5282], ["O", "4i", 0.3592, 0, 0.0937], ["O", "8j", 0.1298, 0.2721, 0.2086]], "relaxed_in": "r²SCAN", "starting_structure": "a guess, made by putting other elements into another crystal's structure, and relaxing or resizing it with learned potentials"}, "ground_state": {"method": "r²SCAN", "program": "dft", "energy_above_hull_meV_per_atom": 0, "magnetic_order": "antiferromagnetic"}, "notes_on_the_results": {"notes": ["The gap of these bands, 0.42 eV, is well under HSE06's, 1.00, but HSE06 can overstate the gaps of such compounds, so either may be the nearer.", "The real crystal may be a metal, without these band edges.", "The magnetic cell is twice as large as the crystal's primitive cell. That folds the bands, so the next band can be the same one, brought from another wavevector.", "The remaining notes are on the crystal's structure and ground state.", "In r²SCAN, a gap as narrow as this crystal's is often half the real one, or less."], "on_the_method": {"known_error": "We have no test on magnets or on bands as narrow as its holes', whose masses depend strongly on the functional, and whose real carriers often hop as small polarons."}}, "run_times": {"this_property": ["r²SCAN single point with band energies, 6 runs (30 atoms, 96 k-points, spin-polarised): from 79 s (bands at 1 k-point) to 15 min (bands at 291 k-points) on 16 vCPUs (Intel Xeon), summing to 35 min.", "BoltzTraP2, band interpolation and Boltzmann transport (30 atoms, 10 bands, 365 irreducible k-points): 7 s on 4 vCPUs (AMD EPYC).", "Together these used 9.2 vCPU-hours."]}}